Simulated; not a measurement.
{"series": "Ordered monolayers: R = octyl; bare tetragonal SrTiO₃(001), TiO₂-ended; 3.30 molecules per nm²", "what_changes": "the head", "about": "These values are gathered from the members' own records, and the series may have further members that aren't given here. A pair of members is compared in the methods that have both. The methods disagree on it if two put it in opposite orders, each by more than any stated margin, and it's otherwise too close to tell if one is within that margin. Signs are counted likewise. A percentage is null where the mean size is within the margin. Agreement between methods doesn't show that they're right.", "quantities": [{"quantity": "the energy of the equation, per molecule, in eV", "methods_and_checks": ["Plane-wave PAW DFT in VASP 6.6.1, at 0 K with no vibrations. rev-vdW-DF2 relaxed the structures, and r²SCAN+rVV10, optB88-vdW and BEEF-vdW are single points on those. These calculations missed our marks against measured monolayers, as their changes of work function are off by 69 to 87%, mostly too negative, and their energies are unchecked. A second, harder search of 55 random layers found a packing over 0.1 eV lower for 3 of them, by up to 0.3 eV (16%). It moved their changes of work function, which depend strongly on the packing, by about 0.14 eV (12%) on average, and by up to 1.6 eV."], "members": [{"member": "R–COOH → RCOO* + H*", "rev-vdW-DF2": -2.74, "r²SCAN+rVV10": -2.99, "optB88-vdW": -3.13, "BEEF-vdW": -2.39}, {"member": "R–NH₂ → RNH₂*", "rev-vdW-DF2": -1.75, "r²SCAN+rVV10": -1.86, "optB88-vdW": -2.08, "BEEF-vdW": -1.43}, {"member": "R–OH → RO* + H*", "rev-vdW-DF2": -2.0, "r²SCAN+rVV10": -2.16, "optB88-vdW": -2.35, "BEEF-vdW": -1.73}, {"member": "R–PO(OH)₂ → RPO₃H* + H*", "rev-vdW-DF2": -3.68, "r²SCAN+rVV10": -4.02, "optB88-vdW": -4.11, "BEEF-vdW": -3.16}, {"member": "R–SH → RS* + H*", "rev-vdW-DF2": -1.6, "r²SCAN+rVV10": -1.74, "optB88-vdW": -1.93, "BEEF-vdW": -1.37}, {"member": "R–SO₃H → RSO₃* + H*", "rev-vdW-DF2": -3.28, "r²SCAN+rVV10": -3.6, "optB88-vdW": -3.7, "BEEF-vdW": -2.85}], "agreement": {"margin": 0.1, "all methods": {"on_each_member's_sign": {"agree": 6, "disagree": 0}, "on_each_pair's_order": {"agree": 14, "disagree": 0, "too_close_to_tell": 1}}, "r²SCAN+rVV10 against rev-vdW-DF2": {"on_each_member's_sign": {"agree": 6, "disagree": 0}, "on_each_pair's_order": {"agree": 15, "disagree": 0}, "mean_difference": -0.22, "mean_absolute_difference_as_percent_of_the_mean_size": 8.8, "mean_absolute_difference_in_changes_between_members_as_percent_of_their_mean_size": 11.3}, "optB88-vdW against rev-vdW-DF2": {"on_each_member's_sign": {"agree": 6, "disagree": 0}, "on_each_pair's_order": {"agree": 15, "disagree": 0}, "mean_difference": -0.375, "mean_absolute_difference_as_percent_of_the_mean_size": 15.0, "mean_absolute_difference_in_changes_between_members_as_percent_of_their_mean_size": 5.1}, "BEEF-vdW against rev-vdW-DF2": {"on_each_member's_sign": {"agree": 6, "disagree": 0}, "on_each_pair's_order": {"agree": 14, "disagree": 0, "too_close_to_tell": 1}, "mean_difference": 0.353, "mean_absolute_difference_as_percent_of_the_mean_size": 14.1, "mean_absolute_difference_in_changes_between_members_as_percent_of_their_mean_size": 12.5}}}, {"quantity": "the change of work function, in eV", "methods_and_checks": ["Plane-wave PAW DFT in VASP 6.6.1, at 0 K with no vibrations. rev-vdW-DF2 relaxed the structures, and r²SCAN+rVV10, optB88-vdW and BEEF-vdW are single points on those. These calculations missed our marks against measured monolayers, as their changes of work function are off by 69 to 87%, mostly too negative, and their energies are unchecked. A second, harder search of 55 random layers found a packing over 0.1 eV lower for 3 of them, by up to 0.3 eV (16%). It moved their changes of work function, which depend strongly on the packing, by about 0.14 eV (12%) on average, and by up to 1.6 eV."], "members": [{"member": "R–COOH → RCOO* + H*", "rev-vdW-DF2": -0.96, "r²SCAN+rVV10": -0.92, "optB88-vdW": -0.95, "BEEF-vdW": -0.9}, {"member": "R–NH₂ → RNH₂*", "rev-vdW-DF2": -2.14, "r²SCAN+rVV10": -2.14, "optB88-vdW": -2.15, "BEEF-vdW": -2.15}, {"member": "R–OH → RO* + H*", "rev-vdW-DF2": -0.68, "r²SCAN+rVV10": -0.57, "optB88-vdW": -0.67, "BEEF-vdW": -0.62}, {"member": "R–PO(OH)₂ → RPO₃H* + H*", "rev-vdW-DF2": -0.92, "r²SCAN+rVV10": -0.84, "optB88-vdW": -0.91, "BEEF-vdW": -0.85}, {"member": "R–SH → RS* + H*", "rev-vdW-DF2": 0.29, "r²SCAN+rVV10": 0.45, "optB88-vdW": 0.3, "BEEF-vdW": 0.35}, {"member": "R–SO₃H → RSO₃* + H*", "rev-vdW-DF2": -1.15, "r²SCAN+rVV10": -1.09, "optB88-vdW": -1.15, "BEEF-vdW": -1.06}], "agreement": {"margin": 0.3, "all methods": {"on_each_member's_sign": {"agree": 5, "disagree": 0, "too_close_to_tell": 1}, "on_each_pair's_order": {"agree": 10, "disagree": 0, "too_close_to_tell": 5}}, "r²SCAN+rVV10 against rev-vdW-DF2": {"on_each_member's_sign": {"agree": 5, "disagree": 0, "too_close_to_tell": 1}, "on_each_pair's_order": {"agree": 10, "disagree": 0, "too_close_to_tell": 5}, "mean_difference": 0.075, "mean_absolute_difference_as_percent_of_the_mean_size": 7.3, "mean_absolute_difference_in_changes_between_members_as_percent_of_their_mean_size": 7.6}, "optB88-vdW against rev-vdW-DF2": {"on_each_member's_sign": {"agree": 5, "disagree": 0, "too_close_to_tell": 1}, "on_each_pair's_order": {"agree": 10, "disagree": 0, "too_close_to_tell": 5}, "mean_difference": 0.005, "mean_absolute_difference_as_percent_of_the_mean_size": 0.8, "mean_absolute_difference_in_changes_between_members_as_percent_of_their_mean_size": 1.0}, "BEEF-vdW against rev-vdW-DF2": {"on_each_member's_sign": {"agree": 5, "disagree": 0, "too_close_to_tell": 1}, "on_each_pair's_order": {"agree": 10, "disagree": 0, "too_close_to_tell": 5}, "mean_difference": 0.055, "mean_absolute_difference_as_percent_of_the_mean_size": 5.7, "mean_absolute_difference_in_changes_between_members_as_percent_of_their_mean_size": 3.9}}}]}